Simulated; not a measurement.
{"material": "Pnma MoO₃(100) on Cmce LaOS(110)", "family": "junctions of semiconductors and insulators", "design": {"substrate": "LaOS", "film": "MoO3", "fit": 1}, "method": "One abrupt interface between two stoichiometric slabs in vacuum, at 0 K, with the film strained to the substrate. Indices are on the axes of each space group's standard setting. Each crystal was relaxed beforehand in r²SCAN+rVV10 in VASP. The learned potential PET-MAD ranked its faces and endings, and with D3 chose the arrangement, and but for magnetic metals and some other magnets set the film's thinning and inner displacements and each slab's far face, which DFT holds as they are. r²SCAN+rVV10 in our DFT code (PAW, 480 eV, dipole correction) relaxed up to 6 Å on each side of the interface, and the same atoms of each slab alone, for up to three pairs of endings. The values are those of the pair with the highest work of separation less the cost of its two cuts, which is the potential's less what the bare slabs gain in DFT. Band edges are those of the unstrained bulk crystals in HSE06, plus any spin–orbit shift from r²SCAN in VASP, lined up by the atoms' potentials in each slab's middle, and followed to the interface along any field there.", "check_against_measurements": {"summary": "The valence offsets were compared with published measurements on 103 pairs, whatever face was measured, and the conduction offsets on 40, many of them derived from measured gaps. They were 0.91 and 0.93 eV off (root mean square). Half of the valence offsets were within 0.38 eV, but 19 missed by over 1 eV, and the worst by 3.9 eV. Sorted afterwards, those with a face that is said to be made neutral by a partly filled plane, or with a warning of a field, did no better than predicting no change, and those with a gap of over 6 eV were about 1.2 eV off. The work and the dipole are unchecked. About a fifth of the library was added after this comparison: most of its magnets, ordered alloys and semimetals, every crystal of over 24 atoms, and those with Pr, Nd or a noble gas.", "properties": {"valence offset": {"bar": "missed, with a mean error in a change of 0.92 eV, against a bar of 0.35 and 1.76 for predicting no change", "least_change_taken_as_resolved": "0.95 eV"}, "conduction offset": {"bar": "missed, with a mean error in a change of 0.70 eV, against a bar of 0.35 and 1.42 for predicting no change", "least_change_taken_as_resolved": "0.95 eV"}}}, "known_limit": "Our DFT code often warns that a k-mesh, which is shifted off Γ, lacks the crystal's symmetry. For 107 bulk crystals with that warning, the HSE06 gaps were within 0.1 eV of VASP's. Its effect on the slabs is untested.", "warnings": ["Nothing tests how far the two crystals would react in time, or whether this interface could be grown. Other faces, endings or oxygen contents can give very different values."], "caution": "Some of these results are doubtful; see the notes after them.", "substrate": {"formula": "LaOS", "space_group": "Cmce", "lattice_lengths_A": [13.189, 5.927, 5.923], "face": "(110)", "cells_in_the_ending": 1, "outer_planes_before_relaxing": "LaS, O₂ at 0.9 Å, LaS at 1.6 Å, LaS at 2.8 Å", "on_the_relaxed_bare_face": "each element's outermost atom lies at a depth of 0.0 Å for S, 0.3 Å for La and 1.0 Å for O", "hse06_gap_eV": 2.51, "r2scan_rvv10_gap_without_spin_orbit_coupling_eV": 1.82, "spin_orbit_coupling_included": true, "bare_ionisation_energy_eV": 3.76, "bare_electron_affinity_eV": 1.25}, "film": {"formula": "MoO3", "space_group": "Pnma", "lattice_lengths_A": [13.616, 3.687, 3.901], "face": "(100)", "cells_in_the_ending": 1, "outer_planes_before_relaxing": "O, MoO at 1.8 Å, O at 2.2 Å", "on_the_relaxed_bare_face": "each element's outermost atom lies at a depth of 0.0 Å for O and 1.7 Å for Mo", "note": "The lattice lengths are the unstrained crystal's, and the bare levels the strained film's.", "hse06_gap_eV": 3.2, "r2scan_rvv10_gap_without_spin_orbit_coupling_eV": 2.25, "spin_orbit_coupling_included": true, "bare_ionisation_energy_eV": 9.54, "bare_electron_affinity_eV": 6.33}, "fit": "6 cells of MoO₃(100) on 2 of LaOS(110), with [010] along [1-10], in 85.6 Å² and 228 atoms; the film is strained by +1.2% and −1.9% in the plane and +1.2% along its normal", "values": {"valence_offset_eV": -2.97, "conduction_offset_eV": -2.28, "work_of_separation_J_per_m2": 0.53, "shortest_distance_across_A": 2.42, "interface_dipole_eV": 2.81, "alignment": "staggered (type II), with the lower conduction edge in MoO₃ and the higher valence edge in LaOS"}, "standard_errors": {"valence_offset_eV": 0.2, "conduction_offset_eV": 0.2, "interface_dipole_eV": 0.2}, "definitions": {"valence_offset_eV": "The film's valence edge less the substrate's.", "conduction_offset_eV": "The film's conduction edge less the substrate's.", "work_of_separation_J_per_m2": "The energy to part the interface into two relaxed slabs, with the film still strained.", "shortest_distance_across_A": "The shortest distance between an atom of the substrate and one of the film.", "interface_dipole_eV": "How far joining raises the film's levels against the substrate's, from where a common vacuum level puts them.", "standard_errors": "Rough allowances for tied endings, a field in a slab, charge in r²SCAN's bands or a semimetal's gap on the k-mesh. They aren't statistical, and leave out the method's own error."}, "search": ["the learned potential PET-MAD, with D3's dispersion, relaxed 32 placings, and has a work of separation of 0.77 J/m² for this one", "LaOS ends, before relaxing and in one cell of its face, in LaS, O₂ at 0.9 Å, LaS at 1.6 Å, LaS at 2.8 Å", "MoO₃ ends, before relaxing and in one cell of its face, in O, MoO at 1.8 Å, O at 2.2 Å"], "other_endings": [], "bonding": "shortest distance across 2.42 Å (O–La, the film's atom first); contacts within 1.17 times their covalent radii and 0.7 Å of both atoms' shortest: O–La 3.5 per nm² at 2.42–2.92 Å", "structure": {"cell_A": [[0.0, 7.23, 0.0], [-11.845, 0.0, 0.0], [0.0, 0.0, 53.76]], "symbols": "La S O O S La La S O O S La La S O O S La La S O O S La La S O O S La La S O O S La La S O O S La La S O O S La La S O O S La La S O O S La La S O O S La La S O O S La La S O O S La La S O O S La O Mo O O O O Mo O O Mo O O O O Mo O O Mo O O O O Mo O O Mo O O O O Mo O O Mo O O O O Mo O O Mo O O O O Mo O O Mo O O O O Mo O O Mo O O O O Mo O O Mo O O O O Mo O O Mo O O O O Mo O O Mo O O O O Mo O O Mo O O O O Mo O O Mo O O O O Mo O O Mo O O O O Mo O O Mo O O O O Mo O O Mo O O O O Mo O O Mo O O O O Mo O O Mo O O O O Mo O", "substrate_atoms": 84, "positions_from_the_learned_potential_A": [[-5.91, 5.3, 7.17], [-2.09, 0.26, 6.83], [-1.38, 3.82, 7.82], [-4.57, 3.75, 7.89], [-3.6, 7.08, 8.26], [-5.96, 2.02, 8.59], [-2.97, 4.14, 9.5], [-0.71, 6.43, 9.76], [-1.49, 2.46, 10.38], [-4.45, 2.42, 10.45], [-5.14, 5.77, 11.1], [-2.97, 0.78, 11.28], [-5.92, 2.92, 12.24], [-2.22, 5.16, 12.43], [-1.48, 1.26, 13.08], [-4.44, 1.23, 13.14], [-3.7, 4.56, 13.78], [-5.92, 6.79, 13.98], [-2.96, 1.71, 14.94], [-0.74, 3.95, 15.14], [-1.48, 0.04, 15.78], [-4.44, 0.02, 15.84], [-5.18, 3.34, 16.48], [-2.96, 5.58, 16.68], [-5.92, 0.49, 17.64], [-2.22, 2.73, 17.84], [-1.48, 6.06, 18.48], [-4.44, 6.03, 18.54], [-3.7, 2.13, 19.19], [-5.92, 4.37, 19.38], [-2.95, 6.49, 20.38], [-0.74, 1.51, 20.49], [-1.45, 4.86, 21.15], [-4.42, 4.82, 21.21], [-5.17, 0.84, 21.77], [-2.93, 3.14, 22.16], [-5.88, 5.24, 23.04], [-2.27, 0.24, 23.35], [-1.33, 3.55, 23.74], [-4.52, 3.49, 23.75], [-3.86, 6.96, 24.59], [-5.9, 1.95, 24.47], [-11.84, 5.3, 7.17], [-8.02, 0.26, 6.83], [-7.3, 3.82, 7.82], [-10.49, 3.75, 7.89], [-9.52, 7.08, 8.26], [-0.04, 2.02, 8.59], [-8.89, 4.14, 9.5], [-6.63, 6.43, 9.76], [-7.41, 2.46, 10.38], [-10.38, 2.42, 10.45], [-11.07, 5.77, 11.1], [-8.89, 0.78, 11.28], [0.0, 2.92, 12.24], [-8.14, 5.16, 12.43], [-7.4, 1.26, 13.08], [-10.36, 1.23, 13.14], [-9.62, 4.56, 13.78], [0.0, 6.79, 13.98], [-8.88, 1.71, 14.94], [-6.66, 3.95, 15.14], [-7.4, 0.04, 15.78], [-10.36, 0.02, 15.84], [-11.1, 3.34, 16.48], [-8.88, 5.58, 16.68], [0.0, 0.49, 17.64], [-8.14, 2.73, 17.84], [-7.4, 6.06, 18.48], [-10.36, 6.03, 18.54], [-9.62, 2.13, 19.19], [0.0, 4.37, 19.38], [-8.88, 6.49, 20.38], [-6.64, 1.53, 20.43], [-7.4, 4.85, 21.13], [-10.37, 4.83, 21.22], [-11.17, 0.87, 21.92], [-8.91, 3.14, 22.19], [-11.81, 5.26, 23.07], [-8.06, 0.31, 23.11], [-7.27, 3.54, 23.69], [-10.47, 3.53, 23.82], [-9.59, 7.08, 24.44], [-0.0, 2.06, 24.68], [-5.95, 0.22, 46.93], [-5.77, 0.22, 45.28], [-4.04, 0.22, 45.07], [-6.1, 5.64, 44.7], [-2.12, 0.22, 42.88], [-4.18, 5.64, 42.54], [-2.46, 5.64, 42.32], [-2.28, 5.64, 40.65], [-4.26, 0.22, 40.01], [-4.44, 0.23, 38.35], [-2.22, 0.26, 38.14], [-4.1, 5.66, 37.78], [-4.13, 0.23, 35.97], [-6.01, 5.63, 35.62], [-3.79, 5.67, 35.41], [-3.97, 5.68, 33.74], [-5.95, 0.26, 33.14], [-5.8, 0.25, 31.48], [-4.08, 0.25, 31.23], [-6.13, 5.69, 30.87], [-2.17, 0.27, 28.99], [-4.19, 5.69, 28.47], [-2.45, 5.67, 28.42], [-2.05, 5.65, 26.79], [-2.01, 0.22, 46.93], [-1.82, 0.22, 45.28], [-0.09, 0.22, 45.07], [-2.15, 5.64, 44.7], [-10.01, 0.22, 42.88], [-0.23, 5.64, 42.54], [-10.35, 5.64, 42.32], [-10.18, 5.64, 40.65], [-0.32, 0.22, 40.01], [-0.5, 0.23, 38.35], [-10.12, 0.26, 38.14], [-0.15, 5.66, 37.78], [-0.18, 0.23, 35.97], [-2.06, 5.63, 35.62], [-11.68, 5.67, 35.41], [-0.02, 5.68, 33.74], [-2.0, 0.26, 33.14], [-1.85, 0.26, 31.48], [-0.12, 0.26, 31.23], [-2.2, 5.68, 30.89], [-10.03, 0.25, 28.96], [-0.27, 5.68, 28.82], [-10.42, 5.67, 28.44], [-10.45, 5.61, 26.76], [-9.9, 0.22, 46.93], [-9.71, 0.22, 45.28], [-7.98, 0.22, 45.07], [-10.05, 5.64, 44.7], [-6.07, 0.22, 42.88], [-8.13, 5.64, 42.54], [-6.4, 5.64, 42.32], [-6.23, 5.64, 40.65], [-8.21, 0.22, 40.01], [-8.39, 0.23, 38.35], [-6.17, 0.26, 38.14], [-8.05, 5.66, 37.78], [-8.08, 0.23, 35.97], [-9.96, 5.63, 35.62], [-7.74, 5.67, 35.41], [-7.92, 5.68, 33.74], [-9.9, 0.26, 33.14], [-9.74, 0.26, 31.48], [-8.01, 0.28, 31.23], [-10.04, 5.68, 30.89], [-6.1, 0.25, 28.97], [-8.16, 5.68, 28.52], [-6.42, 5.69, 28.35], [-6.24, 5.72, 26.67], [-5.95, 3.84, 46.93], [-5.77, 3.84, 45.28], [-4.04, 3.84, 45.07], [-6.1, 2.03, 44.7], [-2.12, 3.84, 42.88], [-4.18, 2.03, 42.54], [-2.46, 2.03, 42.32], [-2.28, 2.03, 40.65], [-4.26, 3.84, 40.01], [-4.44, 3.85, 38.35], [-2.22, 3.87, 38.14], [-4.1, 2.05, 37.78], [-4.13, 3.85, 35.97], [-6.01, 2.01, 35.62], [-3.79, 2.05, 35.41], [-3.97, 2.07, 33.74], [-5.95, 3.88, 33.14], [-5.8, 3.89, 31.48], [-4.07, 3.88, 31.23], [-6.09, 2.07, 30.79], [-2.18, 3.85, 29.0], [-4.2, 2.07, 28.47], [-2.48, 2.06, 28.41], [-2.07, 2.06, 26.75], [-2.01, 3.84, 46.93], [-1.82, 3.84, 45.28], [-0.09, 3.84, 45.07], [-2.15, 2.03, 44.7], [-10.01, 3.84, 42.88], [-0.23, 2.03, 42.54], [-10.35, 2.03, 42.32], [-10.18, 2.03, 40.65], [-0.32, 3.84, 40.01], [-0.5, 3.85, 38.35], [-10.12, 3.87, 38.14], [-0.15, 2.05, 37.78], [-0.18, 3.85, 35.97], [-2.06, 2.01, 35.62], [-11.68, 2.05, 35.41], [-0.02, 2.07, 33.74], [-2.0, 3.88, 33.14], [-1.85, 3.87, 31.48], [-0.12, 3.88, 31.23], [-2.2, 2.06, 30.89], [-10.03, 3.88, 28.98], [-0.26, 2.06, 28.78], [-10.4, 2.06, 28.53], [-10.31, 2.11, 26.82], [-9.9, 3.84, 46.93], [-9.71, 3.84, 45.28], [-7.98, 3.84, 45.07], [-10.05, 2.03, 44.7], [-6.07, 3.84, 42.88], [-8.13, 2.03, 42.54], [-6.4, 2.03, 42.32], [-6.23, 2.03, 40.65], [-8.21, 3.84, 40.01], [-8.39, 3.85, 38.35], [-6.17, 3.87, 38.14], [-8.05, 2.05, 37.78], [-8.08, 3.85, 35.97], [-9.96, 2.01, 35.62], [-7.74, 2.05, 35.41], [-7.92, 2.07, 33.74], [-9.9, 3.88, 33.14], [-9.73, 3.88, 31.49], [-8.0, 3.85, 31.24], [-10.07, 2.07, 30.84], [-6.1, 3.9, 28.96], [-8.19, 2.07, 28.75], [-6.49, 2.08, 28.57], [-6.36, 2.07, 26.86]], "relaxed_positions_A": [[-5.91, 5.3, 7.17], [-2.09, 0.26, 6.83], [-1.38, 3.82, 7.82], [-4.57, 3.75, 7.89], [-3.6, 7.08, 8.26], [-5.96, 2.02, 8.59], [-2.97, 4.14, 9.5], [-0.71, 6.43, 9.76], [-1.49, 2.46, 10.38], [-4.45, 2.42, 10.45], [-5.14, 5.77, 11.1], [-2.97, 0.78, 11.28], [-5.92, 2.92, 12.24], [-2.22, 5.16, 12.43], [-1.48, 1.26, 13.08], [-4.44, 1.23, 13.14], [-3.7, 4.56, 13.78], [-5.92, 6.79, 13.98], [-2.96, 1.71, 14.94], [-0.74, 3.95, 15.14], [-1.48, 0.04, 15.78], [-4.44, 0.02, 15.84], [-5.18, 3.34, 16.48], [-2.96, 5.58, 16.68], [-5.92, 0.49, 17.64], [-2.22, 2.73, 17.84], [-1.48, 6.06, 18.48], [-4.44, 6.03, 18.54], [-3.7, 2.13, 19.19], [-5.92, 4.37, 19.38], [-2.95, 6.49, 20.36], [-0.74, 1.52, 20.53], [-1.46, 4.86, 21.16], [-4.44, 4.83, 21.22], [-5.18, 0.88, 21.81], [-2.94, 3.18, 22.19], [-5.89, 5.27, 23.04], [-2.27, 0.28, 23.34], [-1.36, 3.6, 23.8], [-4.54, 3.52, 23.79], [-3.84, 7.04, 24.61], [-5.93, 2.02, 24.52], [-11.84, 5.3, 7.17], [-8.02, 0.26, 6.83], [-7.3, 3.82, 7.82], [-10.49, 3.75, 7.89], [-9.52, 7.08, 8.26], [-0.04, 2.02, 8.59], [-8.89, 4.14, 9.5], [-6.63, 6.43, 9.76], [-7.41, 2.46, 10.38], [-10.38, 2.42, 10.45], [-11.07, 5.77, 11.1], [-8.89, 0.78, 11.28], [0.0, 2.92, 12.24], [-8.14, 5.16, 12.43], [-7.4, 1.26, 13.08], [-10.36, 1.23, 13.14], [-9.62, 4.56, 13.78], [0.0, 6.79, 13.98], [-8.88, 1.71, 14.94], [-6.66, 3.95, 15.14], [-7.4, 0.04, 15.78], [-10.36, 0.02, 15.84], [-11.1, 3.34, 16.48], [-8.88, 5.58, 16.68], [0.0, 0.49, 17.64], [-8.14, 2.73, 17.84], [-7.4, 6.06, 18.48], [-10.36, 6.03, 18.54], [-9.62, 2.13, 19.19], [0.0, 4.37, 19.38], [-8.88, 6.49, 20.36], [-6.66, 1.53, 20.5], [-7.4, 4.86, 21.15], [-10.38, 4.85, 21.23], [-11.16, 0.92, 21.93], [-8.91, 3.19, 22.2], [-11.82, 5.29, 23.05], [-8.15, 0.32, 23.18], [-7.29, 3.59, 23.74], [-10.49, 3.55, 23.85], [-9.66, 7.1, 24.52], [-0.03, 2.12, 24.74], [-5.96, 0.21, 46.94], [-5.78, 0.21, 45.28], [-4.05, 0.21, 45.08], [-6.11, 5.63, 44.7], [-2.13, 0.21, 42.88], [-4.19, 5.63, 42.54], [-2.47, 5.63, 42.32], [-2.29, 5.63, 40.66], [-4.27, 0.21, 40.02], [-4.45, 0.22, 38.35], [-2.23, 0.25, 38.14], [-4.11, 5.65, 37.79], [-4.14, 0.22, 35.98], [-6.02, 5.61, 35.63], [-3.8, 5.65, 35.41], [-3.98, 5.67, 33.75], [-5.96, 0.25, 33.14], [-5.78, 0.24, 31.48], [-4.06, 0.24, 31.27], [-6.11, 5.67, 30.92], [-2.18, 0.27, 29.12], [-4.17, 5.68, 28.62], [-2.38, 5.67, 28.53], [-2.09, 5.64, 26.88], [-2.02, 0.21, 46.94], [-1.83, 0.21, 45.28], [-0.1, 0.21, 45.08], [-2.16, 5.63, 44.7], [-10.02, 0.21, 42.88], [-0.24, 5.63, 42.54], [-10.36, 5.63, 42.32], [-10.19, 5.63, 40.66], [-0.33, 0.21, 40.02], [-0.5, 0.22, 38.35], [-10.13, 0.25, 38.14], [-0.16, 5.65, 37.79], [-0.19, 0.22, 35.98], [-2.07, 5.61, 35.63], [-11.69, 5.65, 35.41], [-0.03, 5.67, 33.75], [-2.01, 0.25, 33.14], [-1.83, 0.25, 31.48], [-0.1, 0.25, 31.27], [-2.17, 5.67, 30.92], [-10.05, 0.25, 29.1], [-0.22, 5.67, 28.83], [-10.31, 5.65, 28.54], [-10.31, 5.55, 26.86], [-9.91, 0.21, 46.94], [-9.72, 0.21, 45.28], [-7.99, 0.21, 45.08], [-10.06, 5.63, 44.7], [-6.08, 0.21, 42.88], [-8.14, 5.63, 42.54], [-6.41, 5.63, 42.32], [-6.24, 5.63, 40.66], [-8.22, 0.21, 40.02], [-8.4, 0.22, 38.35], [-6.18, 0.25, 38.14], [-8.06, 5.65, 37.79], [-8.09, 0.22, 35.98], [-9.97, 5.61, 35.63], [-7.75, 5.65, 35.41], [-7.93, 5.67, 33.75], [-9.91, 0.25, 33.14], [-9.72, 0.25, 31.48], [-7.99, 0.27, 31.27], [-10.03, 5.67, 30.94], [-6.12, 0.26, 29.11], [-8.13, 5.67, 28.65], [-6.34, 5.68, 28.45], [-6.22, 5.7, 26.78], [-5.96, 3.82, 46.94], [-5.78, 3.82, 45.28], [-4.05, 3.82, 45.08], [-6.11, 2.01, 44.7], [-2.13, 3.82, 42.88], [-4.19, 2.02, 42.54], [-2.47, 2.01, 42.32], [-2.29, 2.01, 40.66], [-4.27, 3.82, 40.02], [-4.45, 3.84, 38.35], [-2.23, 3.86, 38.14], [-4.11, 2.03, 37.79], [-4.14, 3.83, 35.98], [-6.02, 2.0, 35.63], [-3.8, 2.04, 35.41], [-3.98, 2.06, 33.75], [-5.96, 3.86, 33.14], [-5.78, 3.88, 31.48], [-4.06, 3.87, 31.27], [-6.09, 2.06, 30.87], [-2.17, 3.85, 29.13], [-4.17, 2.06, 28.58], [-2.42, 2.06, 28.53], [-2.02, 2.07, 26.87], [-2.02, 3.82, 46.94], [-1.83, 3.82, 45.28], [-0.1, 3.82, 45.08], [-2.16, 2.01, 44.7], [-10.02, 3.82, 42.88], [-0.24, 2.02, 42.54], [-10.36, 2.01, 42.32], [-10.19, 2.01, 40.66], [-0.33, 3.82, 40.02], [-0.5, 3.84, 38.35], [-10.13, 3.86, 38.14], [-0.16, 2.03, 37.79], [-0.19, 3.83, 35.98], [-2.07, 2.0, 35.63], [-11.69, 2.04, 35.41], [-0.03, 2.06, 33.75], [-2.01, 3.86, 33.14], [-1.83, 3.86, 31.48], [-0.1, 3.86, 31.28], [-2.18, 2.05, 30.91], [-10.05, 3.84, 29.17], [-0.25, 2.05, 28.87], [-10.37, 2.05, 28.6], [-10.35, 2.13, 26.89], [-9.91, 3.82, 46.94], [-9.72, 3.82, 45.28], [-7.99, 3.82, 45.08], [-10.06, 2.01, 44.7], [-6.08, 3.82, 42.88], [-8.14, 2.02, 42.54], [-6.41, 2.01, 42.32], [-6.24, 2.01, 40.66], [-8.22, 3.82, 40.02], [-8.4, 3.84, 38.35], [-6.18, 3.86, 38.14], [-8.06, 2.03, 37.79], [-8.09, 3.83, 35.98], [-9.97, 2.0, 35.63], [-7.75, 2.04, 35.41], [-7.93, 2.06, 33.75], [-9.91, 3.86, 33.14], [-9.72, 3.86, 31.48], [-7.99, 3.85, 31.27], [-10.06, 2.05, 30.93], [-6.12, 3.87, 29.11], [-8.18, 2.06, 28.74], [-6.44, 2.07, 28.62], [-6.28, 2.09, 26.91]], "largest_force_eV_per_A": 0.074}, "notes_on_the_results": {"warnings": ["In r²SCAN's narrower gaps the two crystals' bands overlap, so charge that passes between them may make the offsets too small."]}, "run_times": ["structure search with the learned potential PET-MAD and D3 (228 atoms): 809 s on 16 vCPUs (AMD EPYC).", "r²SCAN+rVV10 potentials and edges of a bulk crystal in our DFT code, 2 runs (12 to 16 atoms): 6 to 8 s each on 16 vCPUs (AMD EPYC).", "HSE06 band edges of a bulk crystal in our DFT code, 2 runs (12 to 16 atoms): 12 to 13 s each on 16 vCPUs (AMD EPYC, Intel Xeon).", "r²SCAN+rVV10 relaxation of a slab in our DFT code, 3 runs (84 to 228 atoms): 76 to 2,032 s each on 16 vCPUs (Intel Xeon).", "r²SCAN+rVV10 single point of a slab in our DFT code, 3 runs (84 to 228 atoms): 67 to 378 s each on 16 vCPUs (Intel Xeon)."]}